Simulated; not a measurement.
{"film": "amorphous In–Ga oxide (In:Ga = 2:1)", "defect": "one added O", "series": "Added O atoms in amorphous In–Ga oxide (In:Ga = 2:1), from site to site", "method": "Plane-wave PAW DFT in our DFT code, at the one k-point (¼, ¼, ¼) and at the film's own fixed lattice. r²SCAN found the structures, with the middle of a smooth cutoff at 330 eV in the searches and then at 540 eV. HSE06, DD-PBE0 and HISS are single points at those structures, at 510 eV. DD-PBE0 has 1/ε∞ = 0.259 of exact exchange, by the film's calculated ε∞, and HISS is a double range-separated hybrid. An even number of electrons was relaxed without spin, and then tested for a lower magnetic state in r²SCAN, but in the hybrids only at a peroxide's saddles with a narrow gap. \"HSE06, relaxed\" is no single point, but has each structure converged again in HSE06. At each charge DFT relaxed starting structures about the site. Where a first round of those gave a form of the wanted sort, with an even number of electrons, a learned potential proposed more. The lowest form of that sort was taken, which needn't be the lowest in the cell. Where hops were searched, it then settled, step by step, into any lower minimum that it reaches with its charge kept, either over less than 0.2 eV or, if that minimum is no hop away, by a way no higher than its lowest hop. The film wasn't annealed about it. At −2 the added O is an oxide ion like the rest, and is taken to be the one that is left over when all O are matched to the perfect film's sites by the least movement. At 0 two O are bonded, as a peroxide. The first starts lay within about 3.5 Å of the chosen O, and were followed wherever they relaxed to. The charge −1, which has one hole within 4.2 Å of the added O, was searched from their forms. A single hole counts as trapped if two atoms have at least 0.45 of its spin in r²SCAN, by Hirshfeld's moments. r²SCAN tends to spread a hole, and to distort the film too little about it. It may find none where a hybrid would, and the hybrids' single points may bind one too weakly. That, or a missed form, would make the correlation energy U too low. So a hole was also relaxed in HSE06 directly, with the metals pushed back from one O near the defect, and the spin set there. It began from r²SCAN's lowest minimum, or from the form with no hole, and r²SCAN's starts may include its result. In \"HSE06, relaxed\", levels and comparisons between sites take the lower of the two forms, unless that hole went over 4.2 Å away. Where it's over 0.1 eV the lower, those comparisons leave out the other methods' values that involve this charge, as a film's means always do. They leave out those values in every method where HSE06's hole didn't stay at the defect, and r²SCAN's lies over 0.2 eV above one that spread or went elsewhere. A hop moves the defect by over 1.5 Å, or changes which anions are bonded to each other. It keeps its charge all the way, and in r²SCAN has a barrier back of at least 0.15 eV. Ways on which the charge leaves for a band weren't aimed at, and don't count. An oxide ion often moves by pushing on the next, so any O within 3 Å of it may make that move. But where the spare's own place moves no more than 1.5 Å, it's called a rearrangement, and isn't ranked among the ion's hops. A peroxide's paths were searched without spin, so a lower one on which its two holes part would be missed. A hop's barrier is r²SCAN's highest saddle over the start, with no zero-point energy or correction for images. Where it has several, those within 0.1 eV of that one were tested too, and some lower ones, as where its prefactor is large. So was every saddle at which a peroxide's bond is over 1.6 Å long, or shared with a third O, as the hybrids raise those. Its rate adds the waiting time over any of them that lengthens the wait by a quarter or more in some method. An untested one may still be the slowest. A rate is along that one way, and counts no time in any minimum but the start. A hop's end may fall further. A single hop may be undone, so these aren't the activation energies of diffusion. Climbing-image nudged elastic bands (NEBs) ran towards the likeliest neighbouring minima. A saddle was sought at each hump, and any that converged was relaxed down both sides, until saddles, or NEBs with no hump, joined the two ends, or a few rounds had run. The lowest hops found are given, with each sort of end in turn. Rates are from harmonic transition-state theory with quantum modes and no thermal expansion, times Skodje and Truhlar's tunnelling factor for a parabolic barrier. A prefactor is one saddle's rate divided by exp(−barrier/kT), so it includes the zero-point energy, which the barrier leaves out. Every method's rate has r²SCAN's prefactor, in which any other mode within 15 cm⁻¹ of zero counts as 15. The modes are the whole cell's, at the lower cutoff. Structures and charges are r²SCAN's. A way that was still unjoined after a few rounds of NEBs was dropped, unless those put it under every joined hop, in which case more were run. In, Ga and Zn count as bonded to O, F or N within 2.65, 2.35 and 2.5 Å, and to Cl within 0.35 more. Two anions are bonded within 2.1 Å, or 2.3 with Cl. A metal's count of O leaves out an added O₂. Its bond to O is broken or made if it passes that length by 0.15 Å on both sides.", "film's_making": "The film is modelled by 8 cubic, periodic and stoichiometric cells of 180 atoms, with no surface and no hydrogen of their own. A learned potential cooled each from a melt, at 10 K/ps from 1,900 to 700 K, at no pressure. r²SCAN relaxed the cells to zero pressure, though a cube keeps a shear stress of about 1 GPa, and aged them: it put a vacancy (neutral, and +2) or a proton at each O, or a hydride beside each metal atom, relaxed, undid that and relaxed again, and kept any form that was over 0.04 eV lower with no O–O or metal–metal bond. A wider search can still find lower ones. A sputtered or ALD film isn't made so, and its structure may differ.", "known_errors": "At 14 sites of seven such defects in two compositions, r²SCAN's search was repeated with about twice the starts and paths. Two, of F and Cl in an O's place, found lower starts and hadn't ended. Of the others' 14 lowest barriers, eight stayed within 0.05 eV, and six fell, by 3 to 23%, so a lower hop is often missed. Converged again in cells four times as large, in r²SCAN at the lower cutoff, 13 barriers moved by 0.06 eV (root mean square; 4% of their mean), and one of them by about 20%. Another, which moves 26 atoms, didn't converge there. At the same structures, 94 r²SCAN barriers, none of them O₂'s, differed in VASP by 0.05 eV (root mean square; 4% of their mean), and the oxide ion's by 9%. Against the RPA at the same structures, 131 barriers of F, Cl, N₂ and the oxide ion differed by 8% in r²SCAN, 4% in HSE06, 5% in DD-PBE0 and 14% in HISS (root mean squares, over their mean of 1.3 eV). But 31 of a peroxide were on average 5% under the RPA's in r²SCAN, and 28% over it in HSE06, 33% in DD-PBE0 and 55% in HISS. These defects' prefactors weren't tested, and nor was the harmonic approximation.", "lab_check": "We know of no measured barrier or rate that is surely this defect's, so these values are unchecked.", "cell": {"atoms": "In48 Ga24 O108", "side_Å": 13.2, "film's_density_g/cm³": 6.44}, "site": "cell 5, site 160, an O that was chosen at random, apart from its cell's others", "charges": [{"charge": "−2", "start": {"it_is": "an oxide ion", "its_anions": [{"atom": "O", "its_metals_(and_how_many_O_each_has)": "In at 2.06 Å (6 O), In at 2.10 Å (6 O), In at 2.11 Å (5 O)", "Bader_charge_e": -1.27}]}, "other_charges'_lowest_forms,_with_electrons_at_the_conduction_edge": {"0": {"away_Å": 3.9, "over_this_start,_with_that_move_but_no_barrier_eV": {"r²SCAN": 1.18, "HSE06": 1.31, "DD-PBE0": 1.99, "HISS": 2.07, "HSE06, relaxed": 1.45}}, "−1": {"away_Å": 0.4, "over_this_start,_with_that_move_but_no_barrier_eV": {"r²SCAN": 0.71, "HSE06": 1.07, "DD-PBE0": 1.42, "HISS": 1.67, "HSE06, relaxed": 1.14}}}, "search": "22 relaxations at neighbouring places, 15 NEBs and 14 saddles, some of which may be the same", "hops": [{"hop": "the spare oxide ion moves on", "the_spare's_place_moves,_whichever_O_takes_it,_by_Å": 6.08, "saddles_on_the_way": 3, "film's_change": {"furthest_move": "O by 1.52 Å", "move_over_0.5_Å": "5 O and 2 In", "bonds_broken": "5 In–O", "bonds_made": "6 In–O"}, "saddle": {"its_unstable_mode_moves_most": "O", "moving_O's_metals": "Ga at 1.80 Å (4 O), In at 2.00 Å (5 O)", "atoms_within_3.5_Å_of_the_moving_O_xyz": "O 0.00 0.00 0.00; Ga 0.87 -0.38 1.53; In -1.64 -0.09 -1.14; O 2.57 -0.69 0.88; O 0.91 1.27 2.41; O 1.65 2.32 -0.47; In 0.75 -2.48 -1.37; In 2.76 0.59 -0.96; O -0.11 -2.96 0.46; In 0.31 2.81 1.03; O -0.79 -1.34 -2.60; O 1.81 -0.82 -2.29; O -2.91 1.20 -0.24; O 0.26 -1.50 2.81; O -3.12 -1.39 -0.19", "imaginary_wavenumber_cm⁻¹": 105}, "end": {"it_is": "an oxide ion", "its_anions": [{"atom": "O", "its_metals_(and_how_many_O_each_has)": "In at 2.10 Å (6 O), In at 2.12 Å (6 O), In at 2.17 Å (6 O)", "Bader_charge_e": -1.29}]}, "end_over_the_start_eV": {"r²SCAN": 0.07, "HSE06": -0.1, "DD-PBE0": -0.11, "HISS": -0.33, "HSE06, relaxed": -0.08}, "barrier_eV": {"r²SCAN": 0.52, "HSE06": 0.51, "DD-PBE0": 0.51, "HSE06, relaxed": 0.53}, "barrier's_range_across_methods": {"eV": 0.04, "percent_of_their_mean": 8}, "zero-point_change_eV": 0.01, "other_saddles_that_slow_it": [{"over_r²SCAN's_highest_eV": {"r²SCAN": -0.01, "HSE06": 0.02, "DD-PBE0": 0.03, "HISS": 0.06}, "imaginary_wavenumber_cm⁻¹": 73, "zero-point_change_eV": -0.01, "prefactor_THz": {"100 °C": 1.8, "250 °C": 1.8, "400 °C": 1.8}}], "rates": {"100 °C": {"prefactor_THz": 0.7, "log10_of_the_rate_per_second": {"r²SCAN": 4.7, "HSE06": 4.7, "DD-PBE0": 4.7, "HISS": 4.7, "HSE06, relaxed": 4.5}, "range_in_decades": 0.2}, "250 °C": {"prefactor_THz": 0.73, "log10_of_the_rate_per_second": {"r²SCAN": 6.7, "HSE06": 6.8, "DD-PBE0": 6.7, "HISS": 6.8, "HSE06, relaxed": 6.6}, "range_in_decades": 0.2}, "400 °C": {"prefactor_THz": 0.75, "log10_of_the_rate_per_second": {"r²SCAN": 7.8, "HSE06": 7.9, "DD-PBE0": 7.9, "HISS": 7.9, "HSE06, relaxed": 7.7}, "range_in_decades": 0.2}}, "notes": ["Its rates count the other saddle given too, while the barrier and the prefactor beside them are those of r²SCAN's highest alone. A height over it is from single points at both saddles, as the search left them, with spin tested only at a narrow gap. Relaxed HSE06 takes HSE06's."]}, {"hop": "the spare oxide ion moves on", "the_spare's_place_moves,_whichever_O_takes_it,_by_Å": 1.72, "saddles_on_the_way": 1, "film's_change": {"furthest_move": "O by 1.72 Å", "move_over_0.5_Å": "4 O, 3 In and 1 Ga", "bonds_broken": "7 In–O and 1 Ga–O", "bonds_made": "5 In–O and 2 Ga–O"}, "saddle": {"its_unstable_mode_moves_most": "O", "moving_O's_metals": "In at 2.03 Å (6 O), In at 2.06 Å (5 O), In at 2.48 Å (7 O)", "atoms_within_3.5_Å_of_the_moving_O_xyz": "O 0.00 0.00 0.00; In 0.95 -1.79 -0.19; In -1.86 0.85 -0.23; In 1.27 0.44 2.09; O -0.41 2.21 -1.20; O 2.52 -0.15 0.55; In 0.69 0.94 -2.53; O 0.29 -1.85 2.10; O 0.46 2.39 1.51; O -0.93 -2.71 -0.39; Ga -1.36 -2.40 1.42; O -0.85 -0.61 -3.08; O -2.40 1.56 1.64; O 2.60 0.21 -2.13; O -3.16 -0.60 -1.01; Ga 0.84 3.33 -0.10; O -2.76 -1.27 1.65", "imaginary_wavenumber_cm⁻¹": 124}, "end": {"it_is": "an oxide ion", "its_anions": [{"atom": "O", "its_metals_(and_how_many_O_each_has)": "In at 2.07 Å (5 O), In at 2.12 Å (6 O), In at 2.17 Å (6 O)", "Bader_charge_e": -1.28}]}, "end_over_the_start_eV": {"r²SCAN": 0.42, "HSE06": 0.43, "DD-PBE0": 0.44, "HISS": 0.49, "HSE06, relaxed": 0.44}, "barrier_eV": {"r²SCAN": 0.63, "HSE06": 0.75, "DD-PBE0": 0.76, "HISS": 0.95, "HSE06, relaxed": 0.75}, "barrier's_range_across_methods": {"eV": 0.32, "percent_of_their_mean": 42}, "zero-point_change_eV": -0.06, "rates": {"100 °C": {"prefactor_THz": 47.0, "log10_of_the_rate_per_second": {"r²SCAN": 5.2, "HSE06": 3.5, "DD-PBE0": 3.4, "HISS": 0.9, "HSE06, relaxed": 3.6}, "range_in_decades": 4.3}, "250 °C": {"prefactor_THz": 37.0, "log10_of_the_rate_per_second": {"r²SCAN": 7.5, "HSE06": 6.3, "DD-PBE0": 6.2, "HISS": 4.5, "HSE06, relaxed": 6.4}, "range_in_decades": 3.1}, "400 °C": {"prefactor_THz": 33.0, "log10_of_the_rate_per_second": {"r²SCAN": 8.8, "HSE06": 7.9, "DD-PBE0": 7.8, "HISS": 6.4, "HSE06, relaxed": 7.9}, "range_in_decades": 2.4}}}], "barriers_of_the_other_hops_that_were_found,_in_r²SCAN_at_the_lower_cutoff_eV": [1.03, 1.12, 1.35, 1.4, 1.72]}, {"charge": "0", "start": {"it_is": "a peroxide ion", "bonds": ["O–O at 1.494 Å"], "its_anions": [{"atom": "O", "its_metals_(and_how_many_O_each_has)": "Ga at 1.90 Å (5 O), In at 2.28 Å (6 O)", "Bader_charge_e": -0.75}, {"atom": "O", "its_metals_(and_how_many_O_each_has)": "Ga at 1.89 Å (5 O), In at 2.48 Å (7 O)", "Bader_charge_e": -0.67}]}, "other_charges'_lowest_forms,_with_electrons_at_the_conduction_edge": {"−1": {"away_Å": 4.2, "over_this_start,_with_that_move_but_no_barrier_eV": {"r²SCAN": -0.47, "HSE06": -0.24, "DD-PBE0": -0.57, "HISS": -0.4, "HSE06, relaxed": -0.32}}, "−2": {"away_Å": 3.9, "over_this_start,_with_that_move_but_no_barrier_eV": {"r²SCAN": -1.18, "HSE06": -1.31, "DD-PBE0": -1.99, "HISS": -2.07, "HSE06, relaxed": -1.45}}}, "search": "36 relaxations at neighbouring places, 12 NEBs and 16 saddles, some of which may be the same", "hops": [{"hop": "the O–O bond passes to another pair of O", "saddles_on_the_way": 1, "film's_change": {"furthest_move": "O by 1.01 Å", "move_over_0.5_Å": "5 O", "bonds_broken": "2 In–O and 1 Ga–O", "bonds_made": "5 In–O and 1 Ga–O"}, "saddle": {"its_unstable_mode_moves_most": "O", "bonds": ["O–O at 1.945 Å", "O–O at 1.926 Å"], "its_anions": [{"atom": "O", "its_metals_(and_how_many_O_each_has)": "Ga at 1.90 Å (5 O), In at 2.27 Å (7 O), In at 2.31 Å (7 O), In at 2.42 Å (6 O)", "Bader_charge_e": -1.08}, {"atom": "O", "its_metals_(and_how_many_O_each_has)": "Ga at 1.87 Å (5 O), Ga at 2.00 Å (6 O), In at 2.33 Å (6 O)", "Bader_charge_e": -1.05}, {"atom": "O", "its_metals_(and_how_many_O_each_has)": "Ga at 1.96 Å (6 O), In at 2.23 Å (7 O)", "Bader_charge_e": -0.64}], "moving_O's_metals": "Ga at 1.96 Å (6 O), In at 2.23 Å (7 O)", "atoms_within_3.5_Å_of_the_moving_O_xyz": "O 0.00 0.00 0.00; O -1.40 0.08 -1.32; O 1.60 -0.16 1.10; Ga -0.28 -1.57 -1.14; In 1.82 0.88 -0.95; O 0.92 -0.53 -2.40; Ga 0.72 0.36 2.70; Ga -2.96 0.55 -0.40; O -1.37 -2.71 0.22; O 1.09 -2.80 -0.67; O -0.32 1.92 2.38; O -0.72 -0.90 2.93; O 0.63 2.42 -1.94; In -0.47 1.02 -3.24; O 2.37 2.45 0.47; O -2.67 2.14 0.60", "imaginary_wavenumber_cm⁻¹": 330}, "end": {"it_is": "a peroxide ion", "bonds": ["O–O at 1.485 Å"], "its_anions": [{"atom": "O", "its_metals_(and_how_many_O_each_has)": "Ga at 1.91 Å (5 O), In at 2.31 Å (7 O), In at 2.61 Å (7 O), In at 2.62 Å (7 O)", "Bader_charge_e": -0.76}, {"atom": "O", "its_metals_(and_how_many_O_each_has)": "Ga at 2.05 Å (6 O), In at 2.18 Å (7 O)", "Bader_charge_e": -0.67}]}, "end_over_the_start_eV": {"r²SCAN": 0.07, "HSE06": 0.14, "DD-PBE0": 0.14, "HISS": 0.23, "HSE06, relaxed": 0.09}, "barrier_eV": {"r²SCAN": 0.73, "HSE06": 1.24, "DD-PBE0": 1.28, "HSE06, relaxed": 1.2}, "barrier's_range_across_methods": {"eV": 1.01, "percent_of_their_mean": 82}, "zero-point_change_eV": -0.09, "rates": {"100 °C": {"prefactor_THz": 160.0, "log10_of_the_rate_per_second": {"r²SCAN": 4.4, "HSE06": -2.5, "DD-PBE0": -3.0, "HISS": -9.3, "HSE06, relaxed": -2.0}, "range_in_decades": 13.7}, "250 °C": {"prefactor_THz": 100.0, "log10_of_the_rate_per_second": {"r²SCAN": 7.0, "HSE06": 2.1, "DD-PBE0": 1.7, "HISS": -2.7, "HSE06, relaxed": 2.4}, "range_in_decades": 9.7}, "400 °C": {"prefactor_THz": 86.0, "log10_of_the_rate_per_second": {"r²SCAN": 8.5, "HSE06": 4.7, "DD-PBE0": 4.4, "HISS": 0.9, "HSE06, relaxed": 4.9}, "range_in_decades": 7.6}}}], "barriers_of_the_other_hops_that_were_found,_in_r²SCAN_at_the_lower_cutoff_eV": [1.19, 1.42, 2.01, 2.24, 2.31], "notes": ["In r²SCAN, HSE06, DD-PBE0, HISS and relaxed HSE06, another charge's lowest form lies under the top of every hop that was found, so it may sooner change its charge in a film that has free electrons. Doing so in place may take more."]}], "note_on_the_runs": "A run of rough relaxations has up to four, with the time of all and the steps of the longest.", "run_times": ["rough r²SCAN relaxations of a search, in our DFT code, 15 runs (181 atoms): 309 to 1,090 s each on 4 vCPUs (AMD EPYC, Intel Xeon).", "rough r²SCAN bands, with their saddles and descents, in our DFT code, 27 runs (181 atoms): 533 to 3,938 s each on 4 vCPUs (AMD EPYC, Intel Xeon).", "r²SCAN saddle search and single point, in our DFT code, 3 runs (181 atoms): 359 to 1,138 s each on 8 vCPUs (Intel Xeon).", "single points in HSE06, DD-PBE0, HISS, with the search for lower states, in our DFT code, 6 runs (181 atoms): 39 to 42 s each on one H100.", "HSE06 saddle search and single point, in our DFT code, 3 runs (181 atoms): 32 to 47 s each on one H100.", "r²SCAN relaxation and single point, in our DFT code, 3 runs (181 atoms): 303 to 797 s each on 8 vCPUs (Intel Xeon).", "HSE06 relaxation and single point, in our DFT code, 3 runs (181 atoms): 22 to 26 s each on one H100.", "the whole cell's rough r²SCAN force constants, by finite differences, in our DFT code, 6 runs (181 atoms): 209 to 233 s each on one H100.", "single points in r²SCAN, HSE06, DD-PBE0, HISS, with the search for lower states, in our DFT code, 2 runs (181 atoms): 47 to 65 s each on one H100."]}